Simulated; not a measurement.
{"formula": "Y8RhGa3", "space_group": "P6_3mc", "property": "orbital make-up of the electronic states", "method": {"name": "r²SCAN, with Löwdin's projections of the states", "program": "our DFT code", "known_error": "In our tests on 61 crystals, our DFT code and VASP agreed within 0.05 eV on a centre and 1 point on a share nine times in ten, but another choice of orbitals often changes a share by 10 to 60% of itself, and typically moves a centre by 0.1 eV, or by 0.3 for an early metal's d and 0.7 for a metal's p."}, "notes": ["Our DFT code projects the states on free atoms' orbitals, made orthogonal by Löwdin's method, and our own script averages over energy, so counts and shares are approximate.", "A shell's centre is the mean energy of the middle 80% of its filled states, over all its element's atoms, and its marks are the means around their 10% and 90% points. Its count includes its share of the bonds, so a formally empty shell has one too.", "Energies are from the Fermi level, and states are counted down to −12 eV, or −17 for Y 4d, Ga 4s and Ga 4p. A shell may have gaps between its marks, so its centre is a mean and needn't be a level. Weight in a distant band can pull a mark far out, and the centre too.", "Densities of states are of both spins, and are converged to about 5%, except beside narrow peaks and in dips. Those at the Fermi level are averaged over about 0.1 eV, so beside a steep edge they take in its tail.", "The rest of the states lies in shells that aren't named, such as most elements' outer s, or in no orbital, as between the atoms. Most metals' empty p shells aren't projected on, so their neighbours' counts and shares take in part of that weight.", "The d shell of Y is wide enough to take in part of the neighbours' states, so its weight in the filled states and at the Fermi level can be too high."], "caution": "The crystal's structure or ground state is in some doubt; see the notes after the results.", "structure": {"cell": {"a": 10.067, "c": 7.051}, "sites": [["Y", "2a", 0, 0, 0], ["Y", "2b", "1/3", "2/3", 0.1006], ["Y", "6c", 0.1705, 0.8295, 0.7761], ["Y", "6c", 0.4648, 0.5352, 0.4718], ["Rh", "2b", "1/3", "2/3", 0.7112], ["Ga", "6c", 0.1641, 0.8359, 0.2222]], "relaxed_in": "r²SCAN", "starting_structure": "a guess, made by putting other elements into a known structure and scaling its cell"}, "values": {"filled_shells": {"Y 4d": {"electrons_per_atom": 2.0, "centre_eV": -1.67, "lower_mark_eV": -4.3, "upper_mark_eV": -0.4}, "Rh 4d": {"electrons_per_atom": 8.3, "centre_eV": -2.81, "lower_mark_eV": -3.1, "upper_mark_eV": -2.2}, "Ga 4s": {"electrons_per_atom": 1.2, "centre_eV": -6.38, "lower_mark_eV": -6.9, "upper_mark_eV": -4.9}, "Ga 4p": {"electrons_per_atom": 2.6, "centre_eV": -1.8, "lower_mark_eV": -3.2, "upper_mark_eV": -0.8}}, "states_at_the_fermi_level_per_eV_per_atom": 0.086, "mean_states_per_eV_per_atom_in_ranges_from_the_fermi_level": {"−1.5 to 0 eV": 0.72, "−0.3 to 0 eV": 0.35, "0 to 0.3 eV": 0.4, "0 to 1.5 eV": 0.99}, "shares_at_the_fermi_level_percent": {"Y 4d": 74, "Ga 4p": 10, "Rh 4d": 4, "Ga 4s": 1, "the rest": 13}, "states_at_the_fermi_level_per_eV_per_atom_of_its_element": {"Y 4d": 0.095, "Rh 4d": 0.036, "Ga 4s": 0.002, "Ga 4p": 0.033}}, "ground_state": {"method": "r²SCAN", "program": "our DFT code", "energy_above_hull_meV_per_atom": 8, "magnetic_order": "none"}, "notes_on_the_results": {"notes": ["Within 1.5 eV of the Fermi level the density of states, per eV and atom and averaged over about 0.1 eV, is highest (1.54) at +1.10 eV. It stays above half of that from +0.38 to +1.43 eV. Within 1.5 eV of the Fermi level it is lowest (0.086) at the Fermi level.", "The remaining notes are on the crystal's structure and ground state.", "The ground state's bands, in r²SCAN, touch or overlap only slightly, and that functional can close a real gap."]}, "run_times": {"this_property": ["Our DFT code, r²SCAN single point with density of states (24 atoms, 4×4×4 k-mesh, 640-point k-mesh for the density of states): 2.4 min on 16 vCPUs (Intel Xeon)."]}}